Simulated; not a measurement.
{"formula": "Ta3AsSe3", "space_group": "P6_3/m", "property": "orbital make-up of the electronic states", "method": {"name": "r²SCAN, with Löwdin's projections of the states", "program": "our DFT code", "known_error": "In our tests on 61 crystals, our DFT code and VASP agreed within 0.05 eV on a centre and 1 point on a share nine times in ten, but another choice of orbitals often changes a share by 10 to 60% of itself, and typically moves a centre by 0.1 eV, or by 0.3 for an early metal's d and 0.7 for a metal's p."}, "notes": ["Our DFT code projects the states on free atoms' orbitals, made orthogonal by Löwdin's method, and our own script averages over energy, so counts and shares are approximate.", "A shell's centre is the mean energy of the middle 80% of its filled states, over all its element's atoms, and its marks are the means around their 10% and 90% points. Its count includes its share of the bonds, so a formally empty shell has one too.", "Energies are from the Fermi level, and states are counted down to −17 eV. A shell may have gaps between its marks, so its centre is a mean and needn't be a level. Weight in a distant band can pull a mark far out, and the centre too.", "Densities of states are of both spins, and are converged to about 5%, except beside narrow peaks and in dips. Those at the Fermi level are averaged over about 0.1 eV, so beside a steep edge they take in its tail.", "The rest of the states lies in shells that aren't named, such as most elements' outer s, or in no orbital, as between the atoms. Most metals' empty p shells aren't projected on, so their neighbours' counts and shares take in part of that weight.", "These states are calculated without spin–orbit coupling, which would split Se 4p and Ta 5d."], "structure": {"cell": {"a": 10.011, "c": 3.453}, "sites": [["Ta", "6h", 0.4939, 0.116, 0.25], ["As", "2c", "1/3", "2/3", 0.25], ["Se", "6h", 0.3382, 0.2815, 0.25]], "relaxed_in": "r²SCAN", "starting_structure": "a guess, made by putting other elements into another crystal's structure, and relaxing or resizing it with learned potentials"}, "values": {"filled_shells": {"Ta 5d": {"electrons_per_atom": 4.1, "centre_eV": -3.07, "lower_mark_eV": null, "upper_mark_eV": -0.6}, "As 4s": {"electrons_per_atom": 1.5, "centre_eV": -12.21, "lower_mark_eV": -12.7, "upper_mark_eV": -9.1}, "As 4p": {"electrons_per_atom": 3.7, "centre_eV": -4.23, "lower_mark_eV": -6.7, "upper_mark_eV": -1.9}, "Se 4p": {"electrons_per_atom": 4.3, "centre_eV": -4.16, "lower_mark_eV": -6.2, "upper_mark_eV": -2.1}}, "states_at_the_fermi_level_per_eV_per_atom": 0.35, "mean_states_per_eV_per_atom_in_ranges_from_the_fermi_level": {"−1.5 to 0 eV": 0.47, "−0.3 to 0 eV": 0.4, "0 to 0.3 eV": 0.37, "0 to 1.5 eV": 0.41}, "shares_at_the_fermi_level_percent": {"Ta 5d": 79, "Se 4p": 13, "As 4p": 6, "the rest": 3}, "states_at_the_fermi_level_per_eV_per_atom_of_its_element": {"Ta 5d": 0.64, "As 4s": 0.004, "As 4p": 0.14, "Se 4p": 0.1}}, "ground_state": {"method": "r²SCAN", "program": "our DFT code", "energy_above_hull_meV_per_atom": 0, "magnetic_order": "none"}, "notes_on_the_results": {"notes": ["Part of Ta 5d lies far down, among the s bands, which pull its lower mark down to −8.3 eV, so that isn't given as a value.", "Within 1.5 eV of the Fermi level the density of states, per eV and atom and averaged over about 0.1 eV, is highest (1.04) at +1.40 eV. Within 1.5 eV of the Fermi level it is lowest (0.17) at +0.90 eV."]}, "run_times": {"this_property": ["Our DFT code, r²SCAN single point with density of states (14 atoms, 160 k-points, 1,216-point k-mesh for the density of states): 27 s on 16 vCPUs (AMD EPYC)."]}}